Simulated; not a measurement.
{"property": "the binding of an adsorbed atom to a step, and its effect on the step's energy", "crystal": "RuAl, in the B2 structure", "terrace": "(110)", "step": "the step along [1-11]", "guest": "F", "series": ["Adsorbed atoms at the step along [1-11] on RuAl(110), by the guest", "F adsorbed at steps, by the surface and its step"], "method": "Plane-wave PAW DFT in VASP 6.6.1, in r²SCAN+rVV10, PBEsol and RPBE, with the datasets F, Al and Ru (made for PBE), a cutoff of 400 eV and 0.3 eV of first-order Methfessel–Paxton smearing, from which the energies are extrapolated to none. In rVV10, b is 11.95. PBEsol relaxed the atoms, keeping their symmetry, until no force passed 0.019 eV/Å, with rough real-space projectors and 8 k-points in the whole zone. Each method's energy is a single point on that structure, stretched to the method's own bulk lattice, on 16 k-points in PBEsol and as dense a mesh in the others. The runs have no spin. There is no spin–orbit, zero-point or thermal term. No reconstruction was tried, though some real faces and edges have one. The slab is a (5 4 -1) vicinal face of 92 atoms, about 5 layers thick with its lowest 44 atoms held, whose terraces are 10.9 Å wide. It has one guest in each 10.3 Å along the steps. All sites share that cell and k-mesh, and the single points have a dipole correction.", "definitions": "The guest was relaxed from 7 hollow, bridge and top sites in the terrace's middle, and from 20 at the step: the hollows beside its edge or its foot, which is the lower terrace's first bare row, and the edge's bridges and tops, with the bridges between edge and foot. Of those starts, 12 were stopped after at most 15 steps, while still moving and over 0.5 eV above the lowest at the same place. Starts that ended alike are listed once, and one that slid to a repeat of a terrace's site nearer to a step is left out, though it can lie lower. Up to four sites at each place, within 0.15 eV of its lowest, then had each method's single point. No vibrations were calculated, so some sites may be saddles. Sites under the surface, at kinks or in place of a host's atom weren't tried, and may lie lower. The binding is the lowest energy in the terrace's middle less the lowest at the step, so a positive one means that the guest gathers at steps. The ratio of occupancies is the Boltzmann factor of that alone, for dilute guests in equilibrium. The change in the step's energy is for moving one guest from the terraces to each 10.3 Å of step. Distances are PBEsol's, with the edge and the terrace's plane taken at the unrelaxed sites, and neighbours' coordinates are along the step, across it towards the lower terrace, and up from the terrace. A change in the work function is from the clean slab's, is converged only to about 0.04 eV, and is left out where a run's density hadn't settled enough for that.", "known_errors": "This method missed our check against 30 observations of whether a guest gathers at steps, which asked it to beat always guessing steps. The sign of r²SCAN+rVV10's binding was right in 27 of the 29 that it was run on, and PBEsol's and RPBE's in 28 of 30, exactly as many as by that guess. Every wrong sign was that of a binding within about 0.06 eV of zero, and r²SCAN+rVV10's for Fe in Pt compared unlike magnetic states. The test is weak: only two of the observed guests stay on terraces, several were seen as rows and not as single atoms, and it doesn't test the binding's size. Those counts are for our usual k-mesh. On a denser one, r²SCAN+rVV10's binding of S on Cu(100) goes from just under zero to 0.02 eV, which makes that sign wrong too. The cell's size is the largest numerical error that we found. In PBEsol tests of guests on Cu, Mo and Ru, terraces about 1.5 times as wide moved the binding by 0.01 to 0.12 eV, which is 5 to 40% of those over 0.1 eV. From five to seven layers, that of Cu in Mo ranged from 0.30 to 0.35 eV. From five to eight, that of In in Cu fell from 0.13 to 0.09 eV, though on a denser k-mesh only from 0.11 to 0.10. Denser meshes moved four guests' bindings by at most 0.02 eV (17%), but that of S on a thinner slab of Cu(100) from 0.03 to 0.06 eV. For 40 guests on Cu and Ag that we chose for their sensitivity to the mesh, one 1.4 times as dense each way as our usual one moved the bindings by a median of 0.03 eV and by at most 0.05 eV, and those over 0.1 eV by 4 to 30%. On Al, a mesh 1.7 times as dense each way as our usual one moved them by up to 0.05 eV, which took that of Ag from 0.25 to 0.20 eV (20%). Relaxing in each method moved those of In and O on Cu, which have no spin, by under 0.01 eV (5%). In r²SCAN+rVV10 it lowered that of Mo in Cu, whose moment differs between methods, by 0.03 eV (19%). Randomly moved starts found no lower site in four cases.", "binding_to_the_step_eV": {"r²SCAN+rVV10": 0.73, "PBEsol": 0.69, "RPBE": 0.67}, "agreement": "The methods agree on its sign, and their range is 9% of their mean.", "lowest_at_the_step": {"r²SCAN+rVV10": "site 6", "PBEsol": "site 6", "RPBE": "site 6"}, "check_of_the_k_mesh": "On the relaxations' mesh, which is about 1.5 times as coarse each way, PBEsol's binding changes by +4 meV (1%), and its energies relative to the terrace by up to 4 meV. The values' own mesh usually errs by much less.", "log10_of_the_ratio_of_the_best_step_site's_occupancy_to_the_best_terrace_site's": {"25 °C": {"r²SCAN+rVV10": 12.4, "PBEsol": 11.7, "RPBE": 11.3}, "200 °C": {"r²SCAN+rVV10": 7.8, "PBEsol": 7.4, "RPBE": 7.2}, "400 °C": {"r²SCAN+rVV10": 5.5, "PBEsol": 5.2, "RPBE": 5.0}}, "change_in_the_step's_energy_at_this_coverage_meV_per_ang": {"r²SCAN+rVV10": -71, "PBEsol": -67, "RPBE": -64}, "clean_step_energy_from_thicker_slabs_meV_per_ang": {"r²SCAN+rVV10": 169, "PBEsol": 159, "RPBE": 139}, "sites": [{"site": 1, "place": "on the terrace", "nearest_atoms": "2 Al of the terrace at 1.98 to 2.00 Å and 1 Ru of the terrace at 2.45 Å", "above_the_terrace's_plane_ang": 1.36, "energy_relative_to_the_lowest_on_the_terrace_eV": {"r²SCAN+rVV10": 0.04, "PBEsol": 0.0, "RPBE": 0.06}, "neighbours_from_the_guest_ang": ["Al 0.65 -1.32 -1.31", "Al -1.02 1.10 -1.32", "Ru 1.61 1.14 -1.44", "Ru -1.97 -1.37 -1.46"]}, {"site": 2, "place": "on the terrace", "nearest_atoms": "1 Al of the terrace at 1.78 Å and 1 Ru of the terrace at 2.31 Å", "above_the_terrace's_plane_ang": 1.57, "energy_relative_to_the_lowest_on_the_terrace_eV": {"r²SCAN+rVV10": 0.01, "PBEsol": 0.01, "RPBE": 0.0}}, {"site": 3, "place": "on the terrace", "nearest_atoms": "1 Al of the terrace at 1.79 Å and 1 Ru of the terrace at 2.28 Å", "above_the_terrace's_plane_ang": 1.56, "energy_relative_to_the_lowest_on_the_terrace_eV": {"r²SCAN+rVV10": 0.02, "PBEsol": 0.02, "RPBE": 0.0}}, {"site": 4, "place": "on the terrace", "nearest_atoms": "1 Al of the terrace at 1.78 Å", "above_the_terrace's_plane_ang": 1.5, "energy_relative_to_the_lowest_on_the_terrace_eV": {"r²SCAN+rVV10": 0.0, "PBEsol": 0.03, "RPBE": 0.03}}, {"site": 5, "place": "on the terrace", "nearest_atoms": "1 Ru of the terrace at 1.93 Å", "above_the_terrace's_plane_ang": 2.09, "energy_above_this_place's_lowest_in_the_relaxations_eV": {"PBEsol": 0.63}}, {"site": 6, "place": "at the step", "nearest_atoms": "1 Al of the edge at 1.77 Å and 1 Ru of the edge at 2.19 Å", "beyond_the_edge_ang": 0.6, "above_the_edge_ang": 1.17, "energy_relative_to_the_lowest_on_the_terrace_eV": {"r²SCAN+rVV10": -0.73, "PBEsol": -0.69, "RPBE": -0.67}, "neighbours_from_the_guest_ang": ["Al -1.17 -0.63 -1.17", "Ru 1.60 -0.69 -1.33"]}, {"site": 7, "place": "at the step", "nearest_atoms": "1 Al of the edge at 1.77 Å and 1 Ru of the edge at 2.21 Å", "beyond_the_edge_ang": 0.6, "above_the_edge_ang": 1.26, "energy_relative_to_the_lowest_on_the_terrace_eV": {"r²SCAN+rVV10": -0.65, "PBEsol": -0.6, "RPBE": -0.61}, "change_in_the_work_function_eV": {"PBEsol": 0.18}}], "clean_slab_in_PBEsol": {"work_function_eV": 4.74}, "bulk_lattices_ang": {"r²SCAN+rVV10": {"a": 2.981}, "PBEsol": {"a": 2.978}, "RPBE": {"a": 3.02}}, "doubts": ["Some of these results are doubtful; see the notes after them."], "notes_on_the_results": {"doubts": ["In r²SCAN+rVV10, spin lowered most clean stepped slabs of this surface. It wasn't tried here, so that method's values may not be of its lowest state."]}, "run_times": ["r²SCAN+rVV10 fit of a bulk lattice, in VASP (2 atoms): 163 s on 16 vCPUs (AMD EPYC).", "PBEsol fit of a bulk lattice, in VASP (2 atoms): 38 s on 16 vCPUs (AMD EPYC).", "RPBE fit of a bulk lattice, in VASP (2 atoms): 39 s on 16 vCPUs (Intel Xeon).", "PBEsol relaxation of a slab, in VASP, 16 runs (46 to 93 atoms): 382 to 3,689 s each on 32 vCPUs (AMD EPYC, Intel Xeon).", "PBEsol relaxation of a slab, in VASP, which ended unfinished, 25 runs (93 atoms): 731 to 3,478 s each on 32 vCPUs (AMD EPYC, Intel Xeon).", "PBEsol single point of a slab, in VASP, 8 runs (92 to 93 atoms): 365 to 844 s each on 32 vCPUs (AMD EPYC, Intel Xeon).", "r²SCAN+rVV10 single point of a slab, in VASP, 6 runs (93 atoms): 1,212 to 1,624 s each on 32 vCPUs (AMD EPYC).", "RPBE single point of a slab, in VASP, 6 runs (93 atoms): 732 to 1,130 s each on 32 vCPUs (AMD EPYC)."]}